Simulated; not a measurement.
{"series": "Local modes of Si_Ge(0) across hosts", "what_changes": "the host", "about": "These values are gathered from the members' own records, and the series may have further members that aren't given here. A pair of members is compared in the methods that have both. The methods disagree on it if two put it in opposite orders, each by more than any stated margin, and it's otherwise too close to tell if one is within that margin. Signs are counted likewise. A percentage is null where the mean size is within the margin. Agreement between methods doesn't show that they're right.", "quantities": [{"quantity": "the harmonic wavenumber of the highest local vibrational mode of the defect's light atoms and their neighbours, in cm⁻¹", "methods_and_checks": ["Plane-wave PAW DFT in VASP, by finite displacements, in cells of 64 to 224 sites. Each method relaxes the defect itself, on one fixed lattice. A mode counts as local only outside the host's phonon bands, so a defect with none may still vibrate faster than one whose mode lies in a gap between them. Another method's value is for the mode that is highest in r²SCAN, though it may not be that method's own highest. It's r²SCAN's value times their ratio, which may be from a smaller cell or fewer k-points. A small v is a vacancy. For modes of heavier atoms, r²SCAN passed a check against 45 measured lines in semiconductors, with none in an oxide. It found no mode for one. Its harmonic values of the rest were 2.0% off on average and 9% at worst, and its changes between defects in one host were 8% off, with the right sign in 269 of the 270 that were over 3%. HSE06 was about 2% off, and PBEsol and RPBE 3 to 4% too low."], "members": [{"member": "germanium", "note": "In r²SCAN it lies 29% above the host's phonon bands. The light atom with the largest share is Si (79%), which is nearest to Ge at 2.41 Å and Ge at 2.41 Å.", "r²SCAN": 383.0, "HSE06": 386.0, "PBEsol": 370.0, "RPBE": 380.0}, {"member": "quartz-type GeO₂", "note": "In r²SCAN it lies 4% above the host's phonon bands, but so near them that the longest longitudinal optical waves, which the cell lacks, may reach it. The light atom with the largest share is Si (24%), which is nearest to O at 1.62 Å and O at 1.62 Å.", "r²SCAN": 1028.0, "HSE06": 1050.0, "PBEsol": 999.0, "RPBE": 978.0}], "agreement": {"margin": 10.0, "all methods": {"on_each_member's_sign": {"agree": 2, "disagree": 0}, "on_each_pair's_order": {"agree": 1, "disagree": 0}}, "HSE06 against r²SCAN": {"on_each_member's_sign": {"agree": 2, "disagree": 0}, "on_each_pair's_order": {"agree": 1, "disagree": 0}, "mean_difference": 12.5, "mean_absolute_difference_as_percent_of_the_mean_size": 1.8, "mean_absolute_difference_in_changes_between_members_as_percent_of_their_mean_size": 2.9}, "PBEsol against r²SCAN": {"on_each_member's_sign": {"agree": 2, "disagree": 0}, "on_each_pair's_order": {"agree": 1, "disagree": 0}, "mean_difference": -21.0, "mean_absolute_difference_as_percent_of_the_mean_size": 3.0, "mean_absolute_difference_in_changes_between_members_as_percent_of_their_mean_size": 2.5}, "RPBE against r²SCAN": {"on_each_member's_sign": {"agree": 2, "disagree": 0}, "on_each_pair's_order": {"agree": 1, "disagree": 0}, "mean_difference": -26.5, "mean_absolute_difference_as_percent_of_the_mean_size": 3.8, "mean_absolute_difference_in_changes_between_members_as_percent_of_their_mean_size": 7.3}}}]}